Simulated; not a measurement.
{"material": "P6₃mc InN(10-10) on R-3m RbLuO₂(0001)", "family": "junctions of semiconductors and insulators", "design": {"substrate": "RbLuO2", "film": "InN", "fit": 1}, "method": "One abrupt interface between two stoichiometric slabs in vacuum, at 0 K, with the film strained to the substrate. Indices are on the axes of each space group's standard setting. Each crystal was relaxed beforehand in r²SCAN+rVV10 in VASP. The learned potential PET-MAD ranked its faces and endings, and with D3 chose the arrangement, and but for magnetic metals and some other magnets set the film's thinning and inner displacements and each slab's far face, which DFT holds as they are. r²SCAN+rVV10 in our DFT code (PAW, 480 eV, dipole correction) relaxed up to 6 Å on each side of the interface, and the same atoms of each slab alone, for up to three pairs of endings. The values are those of the pair with the highest work of separation less the cost of its two cuts, which is the potential's less what the bare slabs gain in DFT. Band edges are those of the unstrained bulk crystals in HSE06, plus any spin–orbit shift from r²SCAN in VASP, lined up by the atoms' potentials in each slab's middle, and followed to the interface along any field there.", "check_against_measurements": {"summary": "The valence offsets were compared with published measurements on 103 pairs, whatever face was measured, and the conduction offsets on 40, many of them derived from measured gaps. They were 0.91 and 0.93 eV off (root mean square). Half of the valence offsets were within 0.38 eV, but 19 missed by over 1 eV, and the worst by 3.9 eV. Sorted afterwards, those with a face that is said to be made neutral by a partly filled plane, or with a warning of a field, did no better than predicting no change, and those with a gap of over 6 eV were about 1.2 eV off. The work and the dipole are unchecked. About a fifth of the library was added after this comparison: most of its magnets, ordered alloys and semimetals, every crystal of over 24 atoms, and those with Pr, Nd or a noble gas.", "properties": {"valence offset": {"bar": "missed, with a mean error in a change of 0.92 eV, against a bar of 0.35 and 1.76 for predicting no change", "least_change_taken_as_resolved": "0.95 eV"}, "conduction offset": {"bar": "missed, with a mean error in a change of 0.70 eV, against a bar of 0.35 and 1.42 for predicting no change", "least_change_taken_as_resolved": "0.95 eV"}}}, "known_limit": "Where our DFT code holds a lanthanide's 4f shell in the core, it uses pslibrary's PAW files with an added f projector. That projector was set by agreement with VASP, so a repeat in VASP isn't wholly independent.", "warnings": ["The 4f electrons of Lu are held in the core, as for a trivalent atom, by pslibrary's PAW files with an added f projector that was set by agreement with VASP.", "Nothing tests how far the two crystals would react in time, or whether this interface could be grown. Other faces, endings or oxygen contents can give very different values."], "caution": "Some of these results are doubtful; see the notes after them.", "substrate": {"formula": "RbLuO2", "space_group": "R-3m", "lattice_lengths_A": [3.366, 3.366, 19.334], "face": "(0001)", "cells_in_the_ending": 2, "outer_planes_before_relaxing": "Rb, O₂ at 2.1 Å", "on_the_relaxed_bare_face": "each element's outermost atom lies at a depth of 0.0 Å for Rb, 1.8 Å for O and 2.9 Å for Lu", "hse06_gap_eV": 5.17, "r2scan_rvv10_gap_without_spin_orbit_coupling_eV": 4.17, "spin_orbit_coupling_included": true, "bare_ionisation_energy_eV": 2.13, "bare_electron_affinity_eV": -3.04}, "film": {"formula": "InN", "space_group": "P6_3mc", "lattice_lengths_A": [3.54, 3.54, 5.723], "face": "(10-10)", "cells_in_the_ending": 1, "outer_planes_before_relaxing": "InN, InN at 1.0 Å", "on_the_relaxed_bare_face": "each element's outermost atom lies at a depth of 0.0 Å for N and 0.3 Å for In", "note": "The lattice lengths are the unstrained crystal's, and the bare levels the strained film's.", "hse06_gap_eV": 0.68, "r2scan_rvv10_gap_without_spin_orbit_coupling_eV": 0.04, "spin_orbit_coupling_included": true, "bare_ionisation_energy_eV": 6.0, "bare_electron_affinity_eV": 5.32}, "fit": "1 cell of InN(10-10) on 2 of RbLuO₂(0001), with [1-210] along [11-20], in 19.6 Å² and 56 atoms; the film is strained by +1.9% and −4.9% in the plane and +1.7% along its normal", "values": {"valence_offset_eV": -0.7, "conduction_offset_eV": -5.18, "work_of_separation_J_per_m2": 0.63, "shortest_distance_across_A": 3.13, "interface_dipole_eV": 3.17, "alignment": "a broken gap (type III), with the lower conduction edge in InN and the higher valence edge in RbLuO₂"}, "standard_errors": {"valence_offset_eV": 0.2, "conduction_offset_eV": 0.2, "interface_dipole_eV": 0.2}, "definitions": {"valence_offset_eV": "The film's valence edge less the substrate's.", "conduction_offset_eV": "The film's conduction edge less the substrate's.", "work_of_separation_J_per_m2": "The energy to part the interface into two relaxed slabs, with the film still strained.", "shortest_distance_across_A": "The shortest distance between an atom of the substrate and one of the film.", "interface_dipole_eV": "How far joining raises the film's levels against the substrate's, from where a common vacuum level puts them.", "standard_errors": "Rough allowances for tied endings, a field in a slab, charge in r²SCAN's bands or a semimetal's gap on the k-mesh. They aren't statistical, and leave out the method's own error."}, "search": ["the learned potential PET-MAD, with D3's dispersion, relaxed 32 placings, and has a work of separation of 0.94 J/m² for this one", "RbLuO₂(0001) is made neutral by a partly filled outer plane, and ends, before relaxing and in 2 cells of its face, in Rb, O₂ at 2.1 Å", "InN ends, before relaxing and in one cell of its face, in InN, InN at 1.0 Å"], "other_endings": [], "bonding": "shortest distance across 3.13 Å (N–Rb, the film's atom first); contacts within 1.17 times their covalent radii and 0.7 Å of both atoms' shortest: N–Rb 10.2 per nm² at 3.13–3.14 Å, In–Rb 5.1 per nm² at 3.72 Å", "structure": {"cell_A": [[-1.683, 2.915, 0.0], [-5.05, -2.915, 0.0], [0.0, 0.0, 57.6]], "symbols": "Rb O O Lu Lu O O Rb Rb O O Lu Lu O O Rb Rb O O Lu Lu O O Rb In N In N In N In N In N In N In N In N In N In N In N In N In N In N In N In N", "substrate_atoms": 24, "positions_from_the_learned_potential_A": [[-3.46, -0.06, 6.51], [-5.01, -0.95, 8.47], [-1.74, -1.0, 8.39], [-1.67, 0.98, 9.47], [-3.38, -1.95, 9.57], [-3.35, 0.01, 10.7], [-0.03, -0.01, 10.66], [-1.68, -0.97, 12.74], [-5.05, -0.97, 12.74], [-3.37, -1.94, 14.86], [-1.68, 0.97, 14.86], [-5.05, -2.92, 15.97], [-3.37, 0.0, 15.97], [-1.68, -0.97, 17.08], [-5.05, -0.97, 17.08], [-1.68, 0.97, 19.19], [-3.37, -1.94, 19.19], [-3.38, -0.0, 21.17], [-5.03, -2.9, 21.2], [-5.07, -0.98, 22.43], [-1.67, -0.97, 22.35], [-1.72, 0.95, 23.41], [-3.33, -1.92, 23.46], [-3.31, 0.03, 25.48], [-3.73, 1.72, 50.75], [-2.01, 2.71, 51.09], [-5.6, -1.31, 50.06], [-3.74, -0.23, 49.96], [-3.06, 0.16, 47.88], [-1.2, 1.24, 47.97], [-6.46, 0.14, 46.87], [-4.58, 1.23, 46.84], [-3.93, 1.61, 44.83], [-2.05, 2.7, 44.84], [-5.61, -1.3, 43.74], [-3.73, -0.22, 43.73], [-3.08, 0.16, 41.71], [-1.21, 1.24, 41.72], [-6.45, 0.16, 40.62], [-4.57, 1.24, 40.61], [-3.93, 1.61, 38.59], [-2.05, 2.7, 38.6], [-5.61, -1.3, 37.51], [-3.73, -0.22, 37.49], [-3.08, 0.16, 35.47], [-1.21, 1.24, 35.49], [-6.45, 0.16, 34.39], [-4.57, 1.24, 34.37], [-3.93, 1.61, 32.36], [-2.05, 2.69, 32.36], [-5.57, -1.28, 31.36], [-3.71, -0.2, 31.22], [-3.03, 0.19, 29.19], [-1.17, 1.26, 29.24], [-6.2, 0.3, 28.49], [-4.47, 1.3, 28.06]], "relaxed_positions_A": [[-3.46, -0.06, 6.51], [-5.01, -0.95, 8.47], [-1.74, -1.0, 8.39], [-1.67, 0.98, 9.47], [-3.38, -1.95, 9.57], [-3.35, 0.01, 10.7], [-0.03, -0.01, 10.66], [-1.68, -0.97, 12.74], [-5.05, -0.97, 12.74], [-3.37, -1.94, 14.86], [-1.68, 0.97, 14.86], [-5.05, -2.92, 15.97], [-3.37, 0.0, 15.97], [-1.68, -0.97, 17.08], [-5.05, -0.97, 17.08], [-1.68, 0.97, 19.19], [-3.37, -1.94, 19.19], [-3.38, -0.01, 21.26], [-5.03, -2.9, 21.3], [-5.06, -0.98, 22.47], [-1.68, -0.97, 22.37], [-1.72, 0.95, 23.43], [-3.33, -1.92, 23.5], [-3.29, 0.04, 25.46], [-3.72, 1.73, 50.74], [-1.99, 2.73, 51.08], [-5.59, -1.29, 50.05], [-3.72, -0.22, 49.95], [-3.05, 0.18, 47.87], [-1.18, 1.25, 47.96], [-6.45, 0.16, 46.86], [-4.57, 1.24, 46.83], [-3.91, 1.63, 44.82], [-2.03, 2.71, 44.83], [-5.59, -1.29, 43.73], [-3.71, -0.2, 43.72], [-3.07, 0.17, 41.7], [-1.19, 1.25, 41.71], [-6.43, 0.17, 40.61], [-4.56, 1.25, 40.6], [-3.91, 1.63, 38.58], [-2.03, 2.71, 38.59], [-5.59, -1.29, 37.5], [-3.71, -0.2, 37.48], [-3.07, 0.17, 35.46], [-1.19, 1.25, 35.48], [-6.43, 0.17, 34.38], [-4.56, 1.25, 34.37], [-3.91, 1.62, 32.34], [-2.04, 2.71, 32.36], [-5.57, -1.28, 31.31], [-3.7, -0.2, 31.23], [-3.05, 0.18, 29.17], [-1.18, 1.25, 29.23], [-6.25, 0.27, 28.39], [-4.49, 1.29, 28.07]], "largest_force_eV_per_A": 0.025}, "notes_on_the_results": {"warnings": ["Alone, the slab of RbLuO₂ has states deep in its gap, as a face that isn't fully reconstructed does. Its bare levels, the dipole and the work may therefore be far from a real surface's, and so may the line-up where the crystals hardly bond.", "r²SCAN all but closes InN's gap, so its edges are less sure.", "In r²SCAN's narrower gaps the two crystals' bands overlap, so charge that passes between them may make the offsets too small."]}, "run_times": ["structure search with the learned potential PET-MAD and D3 (56 atoms): 123 s on 16 vCPUs (AMD EPYC).", "r²SCAN+rVV10 potentials and edges of a bulk crystal in our DFT code (4 atoms): 2 s on 16 vCPUs (AMD EPYC).", "HSE06 band edges of a bulk crystal in our DFT code (4 atoms): 14 s on 16 vCPUs (AMD EPYC).", "r²SCAN+rVV10 potentials and edges of a bulk crystal in our DFT code (4 atoms): 4 s on 16 vCPUs (AMD EPYC).", "HSE06 band edges of a bulk crystal in our DFT code (4 atoms): 6 s on 16 vCPUs (AMD EPYC).", "r²SCAN+rVV10 relaxation of a slab in our DFT code, 2 runs (24 to 56 atoms): 101 to 868 s each on 16 vCPUs (AMD EPYC).", "r²SCAN+rVV10 single point of a slab in our DFT code, 2 runs (24 to 56 atoms): 34 to 238 s each on 16 vCPUs (AMD EPYC).", "r²SCAN+rVV10 relaxation of a slab in our DFT code (32 atoms): 62 s on 16 vCPUs (AMD EPYC).", "r²SCAN+rVV10 single point of a slab in our DFT code (32 atoms): 18 s on 16 vCPUs (Intel Xeon)."]}